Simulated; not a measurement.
{"material": "Fddd TiGe₂(111) on Pnma Ca₂Sn(100)", "family": "metals on semiconductors and insulators", "design": {"substrate": "Ca2Sn", "film": "TiGe2", "fit": 1}, "method": "One abrupt interface between two stoichiometric slabs in vacuum, at 0 K, with the film strained to the substrate. Indices are on the axes of each space group's standard setting. Each crystal was relaxed beforehand in r²SCAN+rVV10 in VASP. The learned potential PET-MAD ranked its faces and endings, and with D3 chose the arrangement, and but for magnetic metals and some other magnets set the film's thinning and inner displacements and each slab's far face, which DFT holds as they are. r²SCAN+rVV10 in our DFT code (PAW, 480 eV, dipole correction) relaxed up to 6 Å on each side of the interface, and the same atoms of each slab alone, for up to three pairs of endings. The values are those of the pair with the highest work of separation less the cost of its two cuts, which is the potential's less what the bare slabs gain in DFT. Band edges are those of the unstrained bulk crystals in HSE06, plus any spin–orbit shift from r²SCAN in VASP, lined up by the atoms' potentials in each slab's middle, and followed to the interface along any field there.", "check_against_measurements": {"summary": "The barriers were compared with published measurements on 249 pairs, whatever face was measured and with a pair's two barriers related by its measured gap, and were 0.45 eV off for electrons and 0.53 for holes (root mean square), with the largest misses on wide gaps. Their differences between two substrates under one metal beat predicting none, though for electrons only narrowly without the gaps of over 5 eV, but those between two metals on one substrate didn't: they were 0.44 eV off against 0.38, though 70% of those measured at 0.2 eV or more had the right sign. The works were compared with those of 62 pairs, mostly from liquid drops on ceramics or glass and then raised by 28% (the median by which the solid metals' calculated surface energies exceed their liquids' measured surface tensions), and were 0.76 J/m² too high on average, most of all on nitrides, SiC and diamond, and their differences were worse than predicting none (1.04 against 0.54 J/m²). The dipole is unchecked. Where two metals' barriers were calculated to differ by 0.65 eV or more, the measured difference was typically a third of that, so a ranking of metals is the calculation's, and may not hold in real contacts. The 25 electron barriers that were calculated at 0.6 eV or less, with 1.5 eV or more for holes, were 0.5 eV too low on average. About a fifth of the library was added after this comparison: most of its magnets, ordered alloys and semimetals, every crystal of over 24 atoms, and those with Pr, Nd or a noble gas. Eleven electron barriers with those metals, seven of them Cr's, were then 0.77 eV off, or 0.43 without Cr on BN, which was 2.2 eV too low. Three more were stopped unfinished.", "properties": {"electron barrier": {"bar": "missed, with an error in a change of substrate of 0.63 eV, against a bar of 0.40 and 1.31 for predicting no change", "least_change_taken_as_resolved": "0.65 eV"}, "hole barrier": {"bar": "missed, with an error in a change of substrate of 0.80 eV, against a bar of 0.40 and 1.71 for predicting no change", "least_change_taken_as_resolved": "0.8 eV"}}, "failed": {"a barrier's change between two metals on one substrate": "an error of 0.44 eV, against a bar of 0.40 and 0.38 for predicting no change", "work of separation": "an error in a change of 1.04 J/m², against a bar of 0.45 and 0.54 for predicting no change"}}, "known_limit": "Against measurements of liquid metals on crystals with a gap, this method's works of separation did worse than predicting no change. They are those of ideal, clean faces, and can be many times the measured ones, above all on diamond, SiC and nitrides.", "warnings": ["Nothing tests how far the two crystals would react in time, or whether this interface could be grown. Other faces, endings or oxygen contents can give very different values."], "caution": "Some of these results are doubtful; see the notes after them.", "substrate": {"formula": "Ca2Sn", "space_group": "Pnma", "lattice_lengths_A": [7.907, 5.04, 9.531], "face": "(100)", "cells_in_the_ending": 1, "outer_planes_before_relaxing": "Ca, Ca at 1.1 Å, Sn₂ at 1.8 Å, Ca at 2.5 Å", "on_the_relaxed_bare_face": "each element's outermost atom lies at a depth of 0.0 Å for Ca and 1.1 Å for Sn", "hse06_gap_eV": 0.38, "r2scan_rvv10_gap_without_spin_orbit_coupling_eV": 0.31, "spin_orbit_coupling_included": true, "bare_ionisation_energy_eV": 2.44, "bare_electron_affinity_eV": 2.06}, "film": {"formula": "TiGe2", "space_group": "Fddd", "lattice_lengths_A": [5.016, 8.589, 8.74], "face": "(111)", "cells_in_the_ending": 1, "outer_planes_before_relaxing": "Ge, Ge at 1.0 Å, Ti at 1.3 Å, Ti at 2.3 Å", "on_the_relaxed_bare_face": "each element's outermost atom lies at a depth of 0.0 Å for Ge and 1.1 Å for Ti", "note": "The lattice lengths are the unstrained crystal's, and the bare levels the strained film's.", "bare_work_function_eV": 4.46}, "fit": "4 cells of TiGe₂(111) on 2 of Ca₂Sn(100), with [10-1] along [010], in 96.1 Å² and 144 atoms; the film is strained by +0.1% and −1.0% in the plane and +0.5% along its normal", "values": {"electron_barrier_eV": 0.37, "hole_barrier_eV": 0.01, "work_of_separation_J_per_m2": 1.32, "shortest_distance_across_A": 2.67, "interface_dipole_eV": 2.02}, "standard_errors": {"electron_barrier_eV": 0.2, "hole_barrier_eV": 0.2, "interface_dipole_eV": 0.2}, "definitions": {"electron_barrier_eV": "The substrate's conduction edge less the Fermi level.", "hole_barrier_eV": "The Fermi level less the substrate's valence edge.", "work_of_separation_J_per_m2": "The energy to part the interface into two relaxed slabs, with the film still strained.", "shortest_distance_across_A": "The shortest distance between an atom of the substrate and one of the film.", "interface_dipole_eV": "How far joining raises the film's levels against the substrate's, from where a common vacuum level puts them.", "standard_errors": "Rough allowances for tied endings, a field in a slab, charge in r²SCAN's bands or a semimetal's gap on the k-mesh. They aren't statistical, and leave out the method's own error."}, "search": ["the learned potential PET-MAD, with D3's dispersion, relaxed 32 placings, and has a work of separation of 1.33 J/m² for this one", "Ca₂Sn ends, before relaxing and in one cell of its face, in Ca, Ca at 1.1 Å, Sn₂ at 1.8 Å, Ca at 2.5 Å", "TiGe₂ ends, before relaxing and in one cell of its face, in Ge, Ge at 1.0 Å, Ti at 1.3 Å, Ti at 2.3 Å"], "other_endings": [], "bonding": "shortest distance across 2.67 Å (Ge–Sn, the film's atom first); contacts within 1.17 times their covalent radii and 0.7 Å of both atoms' shortest: Ge–Sn 4.2 per nm² at 2.67–2.83 Å, Ge–Ca 16.7 per nm² at 2.75–3.41 Å, Ti–Ca 4.2 per nm² at 3.12–3.49 Å", "structure": {"cell_A": [[5.04, 0.0, 0.0], [0.0, 19.063, 0.0], [0.0, 0.0, 48.0]], "symbols": "Ca Ca Sn Sn Ca Ca Ca Ca Sn Sn Ca Ca Ca Ca Sn Sn Ca Ca Ca Ca Sn Sn Ca Ca Ca Ca Sn Sn Ca Ca Ca Ca Sn Sn Ca Ca Ca Ca Sn Sn Ca Ca Ca Ca Sn Sn Ca Ca Ca Ca Sn Sn Ca Ca Ca Ca Sn Sn Ca Ca Ca Ca Sn Sn Ca Ca Ca Ca Sn Sn Ca Ca Ge Ge Ti Ti Ge Ge Ge Ge Ti Ti Ge Ge Ge Ge Ti Ti Ge Ge Ge Ge Ti Ti Ge Ge Ge Ge Ti Ti Ge Ge Ge Ge Ti Ti Ge Ge Ge Ge Ti Ti Ge Ge Ge Ge Ti Ti Ge Ge Ge Ge Ti Ti Ge Ge Ge Ge Ti Ti Ge Ge Ge Ge Ti Ti Ge Ge Ge Ge Ti Ti Ge Ge", "substrate_atoms": 72, "positions_from_the_learned_potential_A": [[1.26, 7.79, 6.56], [1.26, 4.0, 7.05], [3.78, 5.95, 7.69], [1.26, 1.11, 8.11], [3.78, 9.01, 8.8], [3.79, 3.03, 9.69], [1.26, 6.54, 10.15], [1.26, 0.69, 11.25], [3.78, 8.49, 11.95], [1.26, 3.72, 11.96], [3.78, 5.44, 12.69], [3.78, 1.75, 13.75], [1.26, 7.78, 14.11], [1.26, 4.09, 15.17], [3.78, 5.81, 15.9], [1.26, 1.04, 15.91], [3.78, 8.85, 16.64], [3.78, 3.01, 17.71], [1.26, 6.52, 18.06], [1.26, 0.68, 19.13], [3.78, 8.49, 19.86], [1.26, 3.72, 19.86], [3.78, 5.44, 20.6], [3.78, 1.75, 21.66], [1.26, 7.78, 22.02], [1.26, 4.09, 23.08], [3.78, 5.81, 23.81], [1.26, 1.04, 23.82], [3.76, 8.86, 24.63], [3.74, 2.89, 25.43], [1.21, 6.58, 25.96], [1.26, 0.56, 27.07], [3.72, 8.34, 27.75], [1.15, 3.66, 27.36], [3.64, 5.33, 28.49], [3.85, 2.08, 29.09], [1.26, 17.32, 6.56], [1.26, 13.53, 7.05], [3.78, 15.48, 7.69], [1.26, 10.64, 8.11], [3.78, 18.54, 8.8], [3.79, 12.56, 9.69], [1.26, 16.07, 10.15], [1.26, 10.22, 11.25], [3.78, 18.02, 11.95], [1.26, 13.26, 11.96], [3.78, 14.97, 12.69], [3.78, 11.28, 13.75], [1.26, 17.31, 14.11], [1.26, 13.62, 15.17], [3.78, 15.34, 15.9], [1.26, 10.57, 15.91], [3.78, 18.39, 16.64], [3.78, 12.55, 17.71], [1.26, 16.05, 18.06], [1.26, 10.21, 19.13], [3.78, 18.02, 19.86], [1.26, 13.26, 19.86], [3.78, 14.97, 20.6], [3.78, 11.28, 21.66], [1.26, 17.31, 22.02], [1.26, 13.62, 23.08], [3.78, 15.34, 23.81], [1.26, 10.57, 23.82], [3.8, 18.37, 24.41], [3.83, 12.47, 25.52], [1.3, 16.11, 25.9], [1.21, 10.08, 27.46], [3.79, 18.01, 27.47], [1.37, 13.24, 27.38], [3.95, 15.21, 28.67], [3.73, 11.83, 29.44], [2.79, 18.95, 41.44], [1.07, 1.8, 40.79], [3.63, 2.27, 40.36], [4.94, 18.5, 39.48], [2.4, 0.08, 38.99], [4.96, 1.94, 38.17], [2.44, 2.61, 37.83], [3.71, 18.77, 36.81], [1.18, 0.35, 36.52], [3.68, 2.25, 35.56], [1.18, 2.83, 35.15], [2.35, 19.0, 34.26], [4.86, 0.68, 33.88], [2.41, 2.61, 32.73], [4.94, 3.16, 32.59], [1.11, 0.41, 31.68], [3.61, 0.6, 31.39], [1.29, 3.49, 30.13], [4.05, 4.65, 41.44], [2.33, 6.56, 40.79], [4.89, 7.04, 40.36], [1.16, 4.2, 39.48], [3.66, 4.84, 38.99], [1.18, 6.7, 38.17], [3.7, 7.37, 37.83], [4.97, 4.47, 36.81], [2.44, 5.11, 36.52], [4.94, 7.01, 35.56], [2.42, 7.6, 35.23], [3.66, 4.72, 34.26], [1.12, 5.42, 33.92], [3.72, 7.28, 33.02], [1.2, 7.91, 32.58], [2.47, 5.16, 31.76], [5.0, 5.62, 31.28], [3.1, 7.51, 30.41], [0.27, 9.42, 41.44], [3.59, 11.33, 40.79], [1.1, 11.8, 40.36], [2.42, 8.97, 39.48], [4.92, 9.61, 38.99], [2.44, 11.47, 38.17], [4.96, 12.14, 37.83], [1.19, 9.24, 36.81], [3.7, 9.88, 36.52], [1.15, 11.77, 35.55], [3.68, 12.32, 35.1], [4.88, 9.52, 34.22], [2.3, 10.23, 33.8], [4.85, 12.01, 32.54], [2.34, 12.73, 32.55], [3.7, 9.67, 31.71], [1.2, 10.26, 31.0], [1.25, 13.55, 30.01], [1.53, 14.18, 41.44], [4.85, 16.1, 40.79], [2.37, 16.57, 40.36], [3.68, 13.73, 39.48], [1.14, 14.37, 38.99], [3.7, 16.24, 38.17], [1.18, 16.9, 37.83], [2.45, 14.01, 36.81], [4.96, 14.64, 36.52], [2.39, 16.56, 35.57], [4.94, 17.12, 35.15], [1.07, 14.21, 34.27], [3.55, 14.94, 33.95], [1.14, 16.91, 32.68], [3.67, 17.41, 32.67], [4.94, 14.63, 31.86], [2.5, 15.22, 31.34], [0.08, 18.03, 29.81]], "relaxed_positions_A": [[1.26, 7.79, 6.56], [1.26, 4.0, 7.05], [3.78, 5.95, 7.69], [1.26, 1.11, 8.11], [3.78, 9.01, 8.8], [3.79, 3.03, 9.69], [1.26, 6.54, 10.15], [1.26, 0.69, 11.25], [3.78, 8.49, 11.95], [1.26, 3.72, 11.96], [3.78, 5.44, 12.69], [3.78, 1.75, 13.75], [1.26, 7.78, 14.11], [1.26, 4.09, 15.17], [3.78, 5.81, 15.9], [1.26, 1.04, 15.91], [3.78, 8.85, 16.64], [3.78, 3.01, 17.71], [1.26, 6.52, 18.06], [1.26, 0.68, 19.13], [3.78, 8.49, 19.86], [1.26, 3.72, 19.86], [3.78, 5.44, 20.6], [3.78, 1.75, 21.66], [1.26, 7.78, 22.02], [1.26, 4.09, 23.08], [3.78, 5.81, 23.81], [1.26, 1.04, 23.82], [3.76, 8.86, 24.61], [3.73, 2.89, 25.45], [1.21, 6.55, 25.98], [1.27, 0.54, 27.11], [3.7, 8.24, 27.66], [1.14, 3.63, 27.41], [3.61, 5.31, 28.57], [3.88, 2.08, 29.12], [1.26, 17.32, 6.56], [1.26, 13.53, 7.05], [3.78, 15.48, 7.69], [1.26, 10.64, 8.11], [3.78, 18.54, 8.8], [3.79, 12.56, 9.69], [1.26, 16.07, 10.15], [1.26, 10.22, 11.25], [3.78, 18.02, 11.95], [1.26, 13.26, 11.96], [3.78, 14.97, 12.69], [3.78, 11.28, 13.75], [1.26, 17.31, 14.11], [1.26, 13.62, 15.17], [3.78, 15.34, 15.9], [1.26, 10.57, 15.91], [3.78, 18.39, 16.64], [3.78, 12.55, 17.71], [1.26, 16.05, 18.06], [1.26, 10.21, 19.13], [3.78, 18.02, 19.86], [1.26, 13.26, 19.86], [3.78, 14.97, 20.6], [3.78, 11.28, 21.66], [1.26, 17.31, 22.02], [1.26, 13.62, 23.08], [3.78, 15.34, 23.81], [1.26, 10.57, 23.82], [3.8, 18.38, 24.43], [3.84, 12.44, 25.55], [1.29, 16.08, 25.92], [1.2, 10.01, 27.59], [3.79, 17.96, 27.49], [1.39, 13.21, 27.43], [3.91, 15.16, 28.7], [3.7, 11.82, 29.5], [2.76, 18.96, 41.47], [1.03, 1.81, 40.82], [3.59, 2.29, 40.39], [4.91, 18.51, 39.51], [2.37, 0.09, 39.02], [4.93, 1.95, 38.2], [2.4, 2.62, 37.86], [3.68, 18.79, 36.84], [1.15, 0.36, 36.55], [3.66, 2.25, 35.58], [1.16, 2.85, 35.17], [2.36, 19.02, 34.29], [4.86, 0.66, 33.93], [2.39, 2.62, 32.76], [4.91, 3.15, 32.61], [1.08, 0.42, 31.69], [3.59, 0.66, 31.45], [1.32, 3.53, 30.2], [4.02, 4.66, 41.47], [2.29, 6.58, 40.82], [4.85, 7.05, 40.39], [1.13, 4.22, 39.51], [3.63, 4.86, 39.02], [1.15, 6.72, 38.2], [3.66, 7.39, 37.86], [4.94, 4.49, 36.84], [2.41, 5.13, 36.55], [4.92, 7.0, 35.59], [2.4, 7.63, 35.24], [3.67, 4.75, 34.29], [1.13, 5.42, 33.94], [3.73, 7.28, 33.04], [1.19, 7.93, 32.55], [2.54, 5.18, 31.78], [5.06, 5.63, 31.32], [3.27, 7.63, 30.38], [0.24, 9.43, 41.47], [3.55, 11.34, 40.82], [1.07, 11.82, 40.39], [2.39, 8.98, 39.51], [4.89, 9.62, 39.02], [2.41, 11.48, 38.2], [4.92, 12.15, 37.86], [1.16, 9.25, 36.84], [3.67, 9.89, 36.55], [1.15, 11.77, 35.59], [3.69, 12.35, 35.13], [4.91, 9.57, 34.25], [2.33, 10.23, 33.87], [4.88, 12.03, 32.55], [2.35, 12.71, 32.59], [3.73, 9.71, 31.8], [1.24, 10.29, 30.99], [1.2, 13.49, 30.09], [1.5, 14.19, 41.47], [4.81, 16.11, 40.82], [2.33, 16.58, 40.39], [3.65, 13.75, 39.51], [1.11, 14.39, 39.02], [3.67, 16.25, 38.2], [1.14, 16.92, 37.86], [2.42, 14.02, 36.84], [4.93, 14.66, 36.55], [2.39, 16.55, 35.59], [4.93, 17.14, 35.16], [1.08, 14.23, 34.29], [3.55, 14.94, 33.98], [1.11, 16.92, 32.64], [3.65, 17.42, 32.71], [4.92, 14.65, 31.88], [2.49, 15.2, 31.36], [0.05, 18.05, 29.86]], "largest_force_eV_per_A": 0.037}, "notes_on_the_results": {"warnings": ["The Fermi level has reached r²SCAN's own valence band, whose carriers hold it back, so the barriers are less sure. The edges are read just behind the relaxed atoms.", "The joined cell has rearranged, moving an atom of Ge in TiGe₂ by 2.8 Å, and another search could end elsewhere."]}, "run_times": ["structure search with the learned potential PET-MAD and D3 (144 atoms): 242 s on 16 vCPUs (Intel Xeon).", "r²SCAN+rVV10 potentials and edges of a bulk crystal in our DFT code (12 atoms): 7 s on 16 vCPUs (AMD EPYC).", "HSE06 band edges of a bulk crystal in our DFT code (12 atoms): 13 s on 16 vCPUs (AMD EPYC).", "r²SCAN+rVV10 relaxation of a slab in our DFT code, 3 runs (72 to 144 atoms): 80 to 889 s each on 16 vCPUs (Intel Xeon).", "r²SCAN+rVV10 single point of a slab in our DFT code (144 atoms): 291 s on 60 vCPUs (Intel Xeon).", "r²SCAN+rVV10 single point of a slab in our DFT code, 2 runs (72 atoms): 94 to 146 s each on 16 vCPUs (Intel Xeon)."]}